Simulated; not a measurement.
{"property": "how strain changes a point defect's energies", "host": "monoclinic ZrO2", "formula": "ZrO2", "defect": "Y on a site of Zr paired with an interstitial H", "symbol": "Y_Zr–H_i", "method": "Plane-wave PAW DFT, in a supercell of 144 sites with one k-point away from Γ, Gaussian smearing of 0.01 eV and no symmetry, at 0 K and without vibrations, dispersion or spin–orbit coupling. Each charge starts from its own lowest site, structure and spin, which a search of many sites, rebonded shapes and random moves had found in r²SCAN and HSE06, without strain and with an older build. HSE06 relaxed the atoms to 0.005 eV/Å without strain, and to 0.01 at each strain of the series. DD-r²SCAN and r²SCAN each moved the atoms again, without strain. Each method has its own lattice and elastic constants, and its cutoff's middle is 510 eV in HSE06, 570 eV in DD-r²SCAN and 570 eV in r²SCAN. DD-r²SCAN is a dielectric-dependent global hybrid on r²SCAN, whose 20.6% of exact exchange is the inverse of r²SCAN's optical permittivity. Each relaxed cell was searched for lower electronic states. A strained one starts from the unstrained structure and magnetic order, so another form may come lower under strain. Dipoles come from the stress less the perfect supercell's, averaged over the defect's own symmetry. Charged formation energies have Kumagai and Oba's correction, with r²SCAN's static permittivity and its slope in the strain. Their dipoles take the band edge's own slope, in place of the program's estimated offset.", "known_error": "Against measurements, and as a share of their mean size, HSE06 missed the volumes of 12 dopants in Si, Ge, GaAs and diamond by 20% on average, the pressure shifts of 16 levels in Si, Ge, GaAs and InP by 19%, and the traceless dipoles of 6 defects in Si and diamond by 26%, with every clear sign right. Most of those levels' shifts are largely the band's own. No other host was checked, and so no oxide or nitride.", "definitions": "Strain and stress are positive in tension. The conventional cell's a lies along x and its b in the plane of x and y, and tensors are listed as xx, yy, zz, yz, xz and xy. The elastic dipole is minus the formation energy's slope in the strain, with the atoms' chemical potentials fixed. The relaxation volume is that energy's slope in the pressure, where 1 Å³ is 6.24 meV/GPa. It's the crystal's change of volume at a fixed number of sites. An atom's listed neighbours are only its nearest, and may leave out bonds that are over about a tenth longer. A charged defect's values depend on where its electrons go, and have the Fermi level tied to the valence band's top unless they name the conduction band. Where a strain splits either edge, dipoles and slopes take its mean, while the series takes the highest valence state and the lowest conduction one. Under biaxial strain the crystal is a film on the named plane with a free face, and under uniaxial stress a bar along the named direction with free sides, both by linear elasticity. The values hold only for the printed form and its copies under the host's symmetry. Any form on an unlike site or along an unlike bond wasn't strained, though it can lie close in energy and have slopes of the other sign.", "notes": ["At the charge -2: In the search this pair lay above its separated parts at every Fermi level, so it isn't bound, and would last only while they can't move.", "By the search it can also take the charge +1, at which it wasn't strained."], "host_crystal": {"space_group": "P2_1/c", "a_b_c_Å": {"HSE06": [5.15, 5.197, 5.323], "DD-r²SCAN": [5.135, 5.199, 5.305], "r²SCAN": [5.153, 5.225, 5.33]}, "β_in_HSE06_degrees": 99.6, "volume_per_atom_Å3": {"HSE06": 11.71, "DD-r²SCAN": 11.65, "r²SCAN": 11.8}, "bulk_modulus_GPa": {"HSE06": 203, "DD-r²SCAN": 185, "r²SCAN": 176}, "elastic_constants_in_HSE06_GPa": {"C11": 344, "C12": 177, "C13": 107, "C15": 45, "C22": 393, "C23": 170, "C25": -6, "C33": 293, "C35": 1, "C44": 87, "C46": -10, "C55": 92, "C66": 130}, "band_gap_eV": {"HSE06": 5.3, "DD-r²SCAN": 6.02, "r²SCAN": 4.15}, "gap_under_pressure_meV_per_GPa": {"HSE06": -3.6, "DD-r²SCAN": 1.9, "r²SCAN": 0.8}, "dipole_to_add_per_unit_charge_for_the_conduction_band_in_HSE06_eV": [0.1, 3.7, -3.5, 0.0, -2.1, 0.0]}, "states": [{"charge": 0, "net_spin_μB": 0, "structure_in_HSE06": {"point_group_within_0.1_Å": "1", "in_words": "One Y has 7 O at 2.16 to 2.35 Å, and lies on a site of Zr, which in the perfect crystal has 7 neighbours at a mean 2.15 Å. One H lies between the sites, with 1 O at 0.97 Å.", "nearest_atoms_Å": ["Y -0.40 -1.30 0.06", "H 0.42 1.27 -0.08", "O 0.79 0.52 -0.57", "O 1.50 -2.29 0.35", "O -1.10 -2.78 -1.45", "O -1.54 -2.83 1.28", "O -2.00 -0.05 1.08", "O 0.43 -0.51 2.02", "O -1.48 -0.12 -1.67"]}, "Bader_charges_and_volumes_in_HSE06": "Y +2.27 e and 11.5 Å³; H +0.60 e and 1.6 Å³; the perfect host's O -1.36 e and 12.7 Å³; the perfect host's Zr +2.73 e and 9.8 Å³", "elastic_dipole_eV": {"HSE06": [10.4, 11.5, 6.2, -1.0, 1.4, 3.0], "DD-r²SCAN": [10.1, 11.6, 5.5, -1.0, 1.6, 3.0], "r²SCAN": [9.6, 10.9, 5.3, -1.0, 1.6, 2.9]}, "relaxation_volume_Å3": {"HSE06": 6.6, "DD-r²SCAN": 6.1, "r²SCAN": 6.2}, "slopes_of_the_formation_energy": {"meV_per_%_of_biaxial_strain": {"(0 0 1)": {"HSE06": -155, "DD-r²SCAN": -156, "r²SCAN": -147}}, "meV_per_%_of_strain_under_uniaxial_stress": {"[1 0 0]": {"HSE06": -43, "DD-r²SCAN": -39, "r²SCAN": -38}}}}, {"charge": -2, "net_spin_μB": 0, "structure_in_HSE06": {"point_group_within_0.1_Å": "1", "in_words": "One H lies between the sites, with 2 Zr at 1.96 to 2.05 Å, 5 O at 2.11 to 2.39 Å and 1 Y at 2.36 Å. One Y has 7 O at 2.16 to 2.43 Å and 1 H at 2.36 Å, and lies on a site of Zr, which in the perfect crystal has 7 neighbours at a mean 2.15 Å. The host's other largest moves are O by 0.34 Å and O by 0.32 Å.", "nearest_atoms_Å": ["H 0.11 0.05 -1.16", "Y -0.12 -0.08 1.19", "Zr 0.33 2.00 -1.34", "Zr -1.78 -0.43 -1.77", "O -1.51 1.16 -0.38", "O 1.76 0.82 -2.31", "O 1.12 1.54 0.50", "O -0.86 -1.68 -0.19", "O 1.70 -1.20 1.60", "O 0.69 0.66 3.21", "O -1.75 1.13 2.32", "O -1.29 -1.65 2.50", "O -0.77 1.06 -3.07", "O -0.28 -1.61 -2.83"]}, "Bader_charges_and_volumes_in_HSE06": "H -0.50 e and 5.5 Å³; Y +2.24 e and 11.4 Å³", "elastic_dipole_eV": {"HSE06": [18.8, 10.0, 10.1, 1.2, -3.4, -0.9], "DD-r²SCAN": [21.0, 10.0, 14.0, 1.3, -4.0, -0.9], "r²SCAN": [19.9, 9.5, 13.1, 1.2, -3.7, -0.9]}, "relaxation_volume_Å3": {"HSE06": 11.3, "DD-r²SCAN": 15.7, "r²SCAN": 15.5}, "relaxation_volume_with_the_Fermi_level_at_the_conduction_band_Å3": {"HSE06": 12.4, "DD-r²SCAN": 15.1, "r²SCAN": 15.3}, "slopes_of_the_formation_energy": {"meV_per_%_of_biaxial_strain": {"(0 0 1)": {"HSE06": -207, "DD-r²SCAN": -181, "r²SCAN": -175}}, "meV_per_%_of_strain_under_uniaxial_stress": {"[1 0 0]": {"HSE06": -152, "DD-r²SCAN": -184, "r²SCAN": -172}}}}], "levels": [{"transition": "(0/-2)", "above_the_valence_band_eV": {"HSE06": 4.24, "DD-r²SCAN": 4.65, "r²SCAN": 3.45}, "growth_of_its_distance_from_the_valence_band_meV_per_GPa": {"HSE06": 15, "DD-r²SCAN": 30, "r²SCAN": 29}, "growth_of_its_distance_from_the_conduction_band_meV_per_GPa": {"HSE06": -18, "DD-r²SCAN": -28, "r²SCAN": -28}}], "agreement_of_the_methods": "Each of the defect's volumes and slopes has 3 methods. Of the 9 that aren't close to zero, they agree on every sign, and their range is a median 17% of the largest size. They agree on the order of the charges' volumes. With r²SCAN in a supercell of 288 sites with its own shape and k-point, the relaxation volume of the charge 0 is 6.1 Å³ against 6.2, which differs by 1% of the host's volume per atom. Its dipole's components change by up to 0.2 eV and its principal values by 0.2, of at most 13.3. With r²SCAN in a supercell of 288 sites with its own shape and k-point, the relaxation volume of the charge -2 is 15.4 Å³ against 15.5, which differs by 1% of the host's volume per atom. Its dipole's components change by up to 0.1 eV and its principal values by 0.1, of at most 21.7.", "series_in_HSE06": {"hydrostatic_pressure": {"volume_change_%": [-1.5, 0.0, 1.5], "pressure_GPa": [2.91, 0.0, -3.05], "band_gap_eV": [5.294, 5.296, 5.311], "charge_0": {"change_in_formation_energy_meV": [118, 0, -132], "mean_distance_from_Y_to_its_7_nearest_O_Å": [2.25, 2.26, 2.271], "mean_distance_from_H_to_its_1_nearest_O_Å": [0.971, 0.972, 0.973]}, "charge_-2": {"change_in_formation_energy_meV": [243, 0, -195], "mean_distance_from_H_to_its_2_nearest_Zr_Å": [2.009, 2.006, 2.004], "mean_distance_from_Y_to_its_6_nearest_O_Å": [2.251, 2.26, 2.271]}, "(0/-2)_above_the_valence_band_eV": [4.307, 4.213]}, "biaxial_strain_on_(0 0 1)": {"strain_%": [-2.0, -1.0, 0.0, 1.0, 2.0], "stress_GPa": [-8.19, -4.09, 0.0, 3.97, 7.74], "volume_change_per_unit_strain": 1.05, "band_gap_eV": [5.553, 5.396, 5.296, 5.226, 5.17], "rise_of_the_valence_top_beyond_its_mean_slope_meV": [-42, -12, 0, -10, -36], "charge_0": {"change_in_formation_energy_meV": [338, 161, 0, -149, -288], "mean_distance_from_Y_to_its_7_nearest_O_Å": [2.243, 2.251, 2.26, 2.269, 2.279], "mean_distance_from_H_to_its_1_nearest_O_Å": [0.974, 0.972, 0.972, 0.971, 0.971]}, "charge_-2": {"change_in_formation_energy_meV": [447, 219, 0, -195, -370], "mean_distance_from_H_to_its_2_nearest_Zr_Å": [1.965, 1.986, 2.006, 2.023, 2.037], "mean_distance_from_Y_to_its_6_nearest_O_Å": [2.235, 2.247, 2.26, 2.273, 2.286]}}, "uniaxial_stress_along_[1 0 0]": {"strain_%": [-1.0, 0.0, 1.0], "stress_GPa": [-2.3, 0.0, 2.43], "volume_change_per_unit_strain": 0.47, "band_gap_eV": [5.296, 5.296, 5.285], "charge_0": {"change_in_formation_energy_meV": [40, 0, -48], "mean_distance_from_Y_to_its_7_nearest_O_Å": [2.258, 2.26, 2.262], "mean_distance_from_H_to_its_1_nearest_O_Å": [0.971, 0.972, 0.973]}, "charge_-2": {"change_in_formation_energy_meV": [157, 0, -149], "mean_distance_from_H_to_its_2_nearest_Zr_Å": [2.004, 2.006, 2.009], "mean_distance_from_Y_to_its_6_nearest_O_Å": [2.258, 2.26, 2.264]}}}, "run_times": ["HSE06 relaxation and search for lower states of the perfect supercell, in the DFT code (144 atoms): 37 s on one H200.", "HSE06 relaxation and search for lower states, in the DFT code, 2 runs (145 atoms): 33 to 34 s each on one H100.", "HSE06 relaxations and searches for lower states under strain of the perfect supercell, in the DFT code, 2 runs (144 atoms): 54 to 107 s each on one H100.", "HSE06 relaxations and searches for lower states under strain of the perfect supercell, in the DFT code (144 atoms): 51 s on one H200.", "HSE06 relaxations and searches for lower states under strain, in the DFT code, 2 runs (145 atoms): 213 to 241 s each on one H100.", "DD-r²SCAN relaxation and search for lower states of the perfect supercell, in the DFT code (144 atoms): 49 s on one H200.", "DD-r²SCAN relaxation and search for lower states, in the DFT code, 2 runs (145 atoms): 45 s each on one H100.", "r²SCAN relaxation and search for lower states of the perfect supercell, in the DFT code (144 atoms): 147 s on 8 vCPUs (AMD EPYC).", "r²SCAN relaxation and search for lower states, in the DFT code, 2 runs (145 atoms): 250 to 289 s each on 8 vCPUs (AMD EPYC 9755).", "r²SCAN relaxation and search for lower states of the perfect supercell, in the DFT code (288 atoms): 646 s on 32 vCPUs (Intel Xeon).", "r²SCAN relaxation and search for lower states, in the DFT code, 2 runs (289 atoms): 438 to 447 s each on 32 vCPUs (AMD EPYC 9755)."]}